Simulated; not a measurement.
{"material": "Cmcm TiSi₂(001) on I-42d CuAlSe₂(101)", "family": "metals on semiconductors and insulators", "design": {"substrate": "CuAlSe2", "film": "TiSi2 Cmcm", "fit": 1}, "method": "One abrupt interface between two stoichiometric slabs in vacuum, at 0 K, with the film strained to the substrate. Indices are on the axes of each space group's standard setting. Each crystal was relaxed beforehand in r²SCAN+rVV10 in VASP. The learned potential PET-MAD ranked its faces and endings, and with D3 chose the arrangement, and but for magnetic metals and some other magnets set the film's thinning and inner displacements and each slab's far face, which DFT holds as they are. r²SCAN+rVV10 in our DFT code (PAW, 480 eV, dipole correction) relaxed up to 6 Å on each side of the interface, and the same atoms of each slab alone, for up to three pairs of endings. The values are those of the pair with the highest work of separation less the cost of its two cuts, which is the potential's less what the bare slabs gain in DFT. Band edges are those of the unstrained bulk crystals in HSE06, plus any spin–orbit shift from r²SCAN in VASP, lined up by the atoms' potentials in each slab's middle, and followed to the interface along any field there.", "check_against_measurements": {"summary": "The barriers were compared with published measurements on 249 pairs, whatever face was measured and with a pair's two barriers related by its measured gap, and were 0.45 eV off for electrons and 0.53 for holes (root mean square), with the largest misses on wide gaps. Their differences between two substrates under one metal beat predicting none, though for electrons only narrowly without the gaps of over 5 eV, but those between two metals on one substrate didn't: they were 0.44 eV off against 0.38, though 70% of those measured at 0.2 eV or more had the right sign. The works were compared with those of 62 pairs, mostly from liquid drops on ceramics or glass and then raised by 28% (the median by which the solid metals' calculated surface energies exceed their liquids' measured surface tensions), and were 0.76 J/m² too high on average, most of all on nitrides, SiC and diamond, and their differences were worse than predicting none (1.04 against 0.54 J/m²). The dipole is unchecked. Where two metals' barriers were calculated to differ by 0.65 eV or more, the measured difference was typically a third of that, so a ranking of metals is the calculation's, and may not hold in real contacts. The 25 electron barriers that were calculated at 0.6 eV or less, with 1.5 eV or more for holes, were 0.5 eV too low on average. About a fifth of the library was added after this comparison: most of its magnets, ordered alloys and semimetals, every crystal of over 24 atoms, and those with Pr, Nd or a noble gas. Eleven electron barriers with those metals, seven of them Cr's, were then 0.77 eV off, or 0.43 without Cr on BN, which was 2.2 eV too low. Three more were stopped unfinished.", "properties": {"electron barrier": {"bar": "missed, with an error in a change of substrate of 0.63 eV, against a bar of 0.40 and 1.31 for predicting no change", "least_change_taken_as_resolved": "0.65 eV"}, "hole barrier": {"bar": "missed, with an error in a change of substrate of 0.80 eV, against a bar of 0.40 and 1.71 for predicting no change", "least_change_taken_as_resolved": "0.8 eV"}}, "failed": {"a barrier's change between two metals on one substrate": "an error of 0.44 eV, against a bar of 0.40 and 0.38 for predicting no change", "work of separation": "an error in a change of 1.04 J/m², against a bar of 0.45 and 0.54 for predicting no change"}}, "known_limit": "Against measurements of liquid metals on crystals with a gap, this method's works of separation did worse than predicting no change. They are those of ideal, clean faces, and can be many times the measured ones, above all on diamond, SiC and nitrides. Our DFT code often warns that a k-mesh, which is shifted off Γ, lacks the crystal's symmetry. For 107 bulk crystals with that warning, the HSE06 gaps were within 0.1 eV of VASP's. Its effect on the slabs is untested.", "warnings": ["Nothing tests how far the two crystals would react in time, or whether this interface could be grown. Other faces, endings or oxygen contents can give very different values."], "substrate": {"formula": "CuAlSe2", "space_group": "I-42d", "lattice_lengths_A": [5.575, 5.575, 11.013], "face": "(101)", "cells_in_the_ending": 1, "outer_planes_before_relaxing": "Cu, Se at 0.6 Å, Cu at 1.2 Å, Se at 1.9 Å", "on_the_relaxed_bare_face": "each element's outermost atom lies at a depth of 0.0 Å for Se, 0.7 Å for Cu and 2.1 Å for Al", "hse06_gap_eV": 2.31, "r2scan_rvv10_gap_without_spin_orbit_coupling_eV": 1.52, "spin_orbit_coupling_included": true, "bare_ionisation_energy_eV": 5.85, "bare_electron_affinity_eV": 3.54}, "film": {"formula": "TiSi2", "space_group": "Cmcm", "lattice_lengths_A": [3.522, 13.501, 3.563], "face": "(001)", "cells_in_the_ending": 1, "outer_planes_before_relaxing": "TiSi₂, TiSi₂ at 1.8 Å", "on_the_relaxed_bare_face": "each element's outermost atom lies at a depth of 0.0 Å for Si and 0.2 Å for Ti", "note": "The lattice lengths are the unstrained crystal's, and the bare levels the strained film's.", "bare_work_function_eV": 4.47}, "fit": "3 cells of TiSi₂(001) on 2 of CuAlSe₂(101), with [1-10] along [11-1], in 68.8 Å² and 143 atoms; the film is strained by +0.5% and −4.1% in the plane and +1.0% along its normal", "values": {"electron_barrier_eV": 1.12, "hole_barrier_eV": 1.19, "work_of_separation_J_per_m2": 1.2, "shortest_distance_across_A": 2.27, "interface_dipole_eV": -0.19}, "standard_errors": {}, "definitions": {"electron_barrier_eV": "The substrate's conduction edge less the Fermi level.", "hole_barrier_eV": "The Fermi level less the substrate's valence edge.", "work_of_separation_J_per_m2": "The energy to part the interface into two relaxed slabs, with the film still strained.", "shortest_distance_across_A": "The shortest distance between an atom of the substrate and one of the film.", "interface_dipole_eV": "How far joining raises the film's levels against the substrate's, from where a common vacuum level puts them."}, "search": ["the learned potential PET-MAD, with D3's dispersion, relaxed 32 placings of 2 pairs of endings, and has a work of separation of 1.39 J/m² for this one", "CuAlSe₂ ends, before relaxing and in one cell of its face, in Cu, Se at 0.6 Å, Cu at 1.2 Å, Se at 1.9 Å", "TiSi₂ ends, before relaxing and in one cell of its face, in TiSi₂, TiSi₂ at 1.8 Å"], "other_endings": ["in the same DFT with CuAlSe₂ ending in Se, Al at 0.6 Å, Se at 1.2 Å, Al at 1.9 Å, which ranks 0.45 J/m² behind: electron barrier 1.45 eV, hole barrier 0.85 eV, dipole −0.74 eV and work of separation 0.75 J/m², with a bare ionisation energy of 6.06 eV for CuAlSe₂ and Ti–Se nearest across (its joined cell's furthest atom, of Se, moved 0.75 Å)"], "bonding": "shortest distance across 2.27 Å (Si–Cu, the film's atom first); contacts within 1.17 times their covalent radii and 0.7 Å of both atoms' shortest: Si–Cu 11.6 per nm² at 2.27–2.55 Å, Ti–Se 1.5 per nm² at 2.52 Å, Ti–Cu 5.8 per nm² at 2.68–3.09 Å, Si–Se 1.5 per nm² at 2.68 Å", "structure": {"cell_A": [[-2.788, 6.172, 0.0], [-8.363, -6.172, 0.0], [0.0, 0.0, 50.4]], "symbols": "Se Al Se Al Se Cu Se Cu Se Al Se Al Se Cu Se Cu Se Al Se Al Se Cu Se Cu Se Al Se Al Se Cu Se Cu Se Al Se Al Se Cu Se Cu Se Al Se Al Se Cu Se Cu Se Al Se Al Se Cu Se Cu Se Al Se Al Se Cu Se Cu Se Al Se Al Se Cu Se Cu Se Al Se Al Se Cu Se Cu Ti Si Si Ti Si Si Ti Si Si Ti Si Si Ti Si Si Ti Si Si Ti Si Si Ti Si Si Ti Si Si Ti Si Si Ti Si Si Ti Si Si Ti Si Si Ti Si Si Ti Si Si Ti Si Si Ti Si Si Ti Si Si Ti Si Si Ti Si Si Ti Si Si", "substrate_atoms": 80, "positions_from_the_learned_potential_A": [[-9.74, -0.84, 7.01], [-3.23, 0.84, 8.26], [-4.22, 2.93, 7.97], [-2.78, 4.65, 8.76], [-1.29, 0.42, 9.51], [-8.19, -3.87, 9.95], [-9.77, -2.1, 10.66], [-8.4, -0.21, 11.24], [-4.17, 1.68, 11.94], [-2.79, 3.53, 12.53], [-6.96, -0.78, 13.15], [-8.36, -5.1, 13.78], [-1.39, 2.93, 14.39], [-8.36, -1.38, 15.02], [-4.19, 0.47, 15.64], [-2.79, 2.33, 16.26], [-6.97, -1.98, 16.9], [-2.79, 6.05, 17.51], [-1.38, 1.73, 18.13], [-8.36, -2.58, 18.75], [-9.76, -0.73, 19.36], [-2.79, 1.14, 19.99], [-4.19, 2.99, 20.62], [-2.79, 4.85, 21.24], [-1.39, 0.54, 21.87], [-8.36, -3.78, 22.48], [-9.75, -1.92, 23.1], [-8.36, -0.06, 23.72], [-4.18, 1.79, 24.34], [-2.79, 3.65, 24.97], [-6.98, -0.66, 25.59], [-8.22, -5.08, 26.31], [-9.68, -3.18, 26.71], [-8.39, -1.28, 27.42], [-4.25, 0.46, 28.25], [-2.83, 2.38, 28.47], [-6.88, -1.86, 29.24], [-5.6, -0.15, 30.44], [-1.31, 1.66, 30.09], [-8.53, -2.58, 30.75], [-4.17, -0.84, 7.01], [-8.81, 0.84, 8.26], [-7.01, -3.24, 7.97], [-5.57, -1.52, 8.76], [-6.87, 0.42, 9.51], [-5.4, 2.3, 9.95], [-4.19, -2.1, 10.66], [-2.83, -0.21, 11.24], [-6.96, -4.49, 11.94], [-5.58, -2.64, 12.53], [-1.38, -0.78, 13.15], [-5.58, 1.07, 13.78], [-6.97, 2.93, 14.39], [-2.79, -1.38, 15.02], [-9.77, 0.47, 15.64], [-5.58, -3.84, 16.26], [-4.18, 4.2, 16.9], [-5.58, -0.12, 17.51], [-6.96, 1.73, 18.13], [-5.58, 3.59, 18.75], [-4.18, -0.73, 19.36], [-8.36, 1.14, 19.99], [-6.98, -3.18, 20.62], [-5.58, -1.32, 21.24], [-6.97, 0.54, 21.87], [-5.58, 2.39, 22.48], [-4.17, -1.92, 23.1], [-2.79, -0.06, 23.72], [-6.97, -4.38, 24.34], [-5.58, -2.52, 24.97], [-1.41, -0.66, 25.59], [-5.48, 1.12, 26.28], [-6.92, 3.02, 26.76], [-2.79, -1.28, 27.44], [-9.69, 0.53, 28.27], [-5.51, -3.74, 28.61], [-3.91, 4.4, 29.07], [-10.7, -0.0, 30.8], [-6.83, 2.09, 30.42], [-5.11, 3.89, 31.02], [-1.08, 1.94, 43.21], [-9.26, -1.62, 43.39], [-1.24, -0.68, 43.26], [-2.78, 4.03, 41.47], [-2.84, 1.37, 41.48], [-8.22, -5.75, 41.52], [-1.07, 1.93, 39.68], [-9.42, -1.54, 39.7], [-1.24, -0.63, 39.7], [-2.8, 4.04, 37.93], [-2.83, 1.36, 37.93], [-8.21, -5.74, 37.93], [-1.07, 1.94, 36.15], [-9.38, -1.55, 36.14], [-1.24, -0.62, 36.16], [-2.77, 4.03, 34.43], [-2.87, 1.39, 34.37], [-8.23, -5.73, 34.36], [-1.14, 1.9, 32.59], [-9.51, -1.37, 32.4], [-1.18, -0.8, 32.57], [-3.86, -0.12, 43.21], [-3.69, 2.5, 43.39], [-4.03, -2.74, 43.26], [-5.57, 1.97, 41.47], [-5.62, -0.69, 41.48], [-2.65, -1.63, 41.52], [-3.86, -0.13, 39.68], [-3.84, 2.57, 39.7], [-4.03, -2.69, 39.7], [-5.59, 1.98, 37.93], [-5.62, -0.69, 37.93], [-2.64, -1.63, 37.93], [-3.86, -0.12, 36.18], [-3.85, 2.57, 36.17], [-4.04, -2.69, 36.14], [-5.59, 1.96, 34.43], [-5.58, -0.73, 34.4], [-2.62, -1.63, 34.41], [-3.82, -0.13, 32.66], [-3.8, 2.54, 32.51], [-3.97, -2.7, 32.62], [-6.65, -2.17, 43.21], [-6.48, 0.44, 43.39], [-6.82, -4.8, 43.26], [-8.35, -0.08, 41.47], [-8.41, -2.74, 41.48], [-5.43, -3.69, 41.52], [-6.64, -2.19, 39.68], [-6.63, 0.51, 39.7], [-6.82, -4.74, 39.7], [-8.38, -0.08, 37.93], [-8.4, -2.75, 37.93], [-5.43, -3.68, 37.93], [-6.66, -2.19, 36.15], [-6.63, 0.49, 36.15], [-6.81, -4.74, 36.13], [-8.34, -0.07, 34.36], [-8.45, -2.69, 34.27], [-5.45, -3.7, 34.3], [-6.63, -2.13, 32.6], [-6.44, 0.46, 32.53], [-6.88, -4.83, 32.56]], "relaxed_positions_A": [[-9.74, -0.84, 7.01], [-3.23, 0.84, 8.26], [-4.22, 2.93, 7.97], [-2.78, 4.65, 8.76], [-1.29, 0.42, 9.51], [-8.19, -3.87, 9.95], [-9.77, -2.1, 10.66], [-8.4, -0.21, 11.24], [-4.17, 1.68, 11.94], [-2.79, 3.53, 12.53], [-6.96, -0.78, 13.15], [-8.36, -5.1, 13.78], [-1.39, 2.93, 14.39], [-8.36, -1.38, 15.02], [-4.19, 0.47, 15.64], [-2.79, 2.33, 16.26], [-6.97, -1.98, 16.9], [-2.79, 6.05, 17.51], [-1.38, 1.73, 18.13], [-8.36, -2.58, 18.75], [-9.76, -0.73, 19.36], [-2.79, 1.14, 19.99], [-4.19, 2.99, 20.62], [-2.79, 4.85, 21.24], [-1.39, 0.54, 21.87], [-8.36, -3.78, 22.48], [-9.75, -1.92, 23.1], [-8.36, -0.06, 23.72], [-4.18, 1.79, 24.34], [-2.79, 3.65, 24.97], [-6.98, -0.66, 25.59], [-8.24, -5.06, 26.3], [-9.69, -3.17, 26.72], [-8.39, -1.27, 27.42], [-4.25, 0.45, 28.24], [-2.81, 2.35, 28.5], [-6.87, -1.86, 29.23], [-5.67, -0.19, 30.54], [-1.25, 1.66, 30.09], [-8.52, -2.55, 30.76], [-4.17, -0.84, 7.01], [-8.81, 0.84, 8.26], [-7.01, -3.24, 7.97], [-5.57, -1.52, 8.76], [-6.87, 0.42, 9.51], [-5.4, 2.3, 9.95], [-4.19, -2.1, 10.66], [-2.83, -0.21, 11.24], [-6.96, -4.49, 11.94], [-5.58, -2.64, 12.53], [-1.38, -0.78, 13.15], [-5.58, 1.07, 13.78], [-6.97, 2.93, 14.39], [-2.79, -1.38, 15.02], [-9.77, 0.47, 15.64], [-5.58, -3.84, 16.26], [-4.18, 4.2, 16.9], [-5.58, -0.12, 17.51], [-6.96, 1.73, 18.13], [-5.58, 3.59, 18.75], [-4.18, -0.73, 19.36], [-8.36, 1.14, 19.99], [-6.98, -3.18, 20.62], [-5.58, -1.32, 21.24], [-6.97, 0.54, 21.87], [-5.58, 2.39, 22.48], [-4.17, -1.92, 23.1], [-2.79, -0.06, 23.72], [-6.97, -4.38, 24.34], [-5.58, -2.52, 24.97], [-1.41, -0.66, 25.59], [-5.49, 1.12, 26.28], [-6.91, 3.02, 26.75], [-2.78, -1.28, 27.45], [-9.71, 0.52, 28.25], [-5.51, -3.76, 28.6], [-3.9, 4.39, 29.1], [-10.7, -0.03, 30.84], [-6.79, 2.05, 30.37], [-5.17, 3.88, 31.02], [-1.09, 1.95, 43.31], [-9.28, -1.61, 43.48], [-1.26, -0.68, 43.35], [-2.79, 4.03, 41.56], [-2.85, 1.38, 41.57], [-8.24, -5.74, 41.61], [-1.08, 1.93, 39.77], [-9.43, -1.54, 39.79], [-1.26, -0.62, 39.79], [-2.82, 4.04, 38.02], [-2.84, 1.37, 38.02], [-8.23, -5.74, 38.02], [-1.1, 1.95, 36.22], [-9.4, -1.55, 36.2], [-1.25, -0.62, 36.21], [-2.78, 4.03, 34.45], [-2.89, 1.4, 34.41], [-8.25, -5.73, 34.37], [-1.17, 1.91, 32.6], [-9.49, -1.39, 32.46], [-1.23, -0.79, 32.6], [-3.88, -0.11, 43.31], [-3.7, 2.5, 43.48], [-4.05, -2.74, 43.35], [-5.58, 1.98, 41.56], [-5.64, -0.68, 41.57], [-2.66, -1.63, 41.61], [-3.87, -0.13, 39.77], [-3.86, 2.57, 39.79], [-4.04, -2.68, 39.79], [-5.6, 1.98, 38.02], [-5.63, -0.69, 38.02], [-2.65, -1.62, 38.02], [-3.88, -0.11, 36.24], [-3.84, 2.57, 36.23], [-4.05, -2.69, 36.2], [-5.59, 1.96, 34.47], [-5.61, -0.72, 34.44], [-2.64, -1.63, 34.43], [-3.85, -0.12, 32.7], [-3.83, 2.54, 32.55], [-4.0, -2.7, 32.65], [-6.67, -2.17, 43.31], [-6.49, 0.44, 43.48], [-6.83, -4.8, 43.35], [-8.37, -0.08, 41.56], [-8.43, -2.74, 41.57], [-5.45, -3.69, 41.61], [-6.66, -2.18, 39.77], [-6.65, 0.52, 39.79], [-6.83, -4.74, 39.79], [-8.39, -0.07, 38.02], [-8.42, -2.75, 38.02], [-5.44, -3.68, 38.02], [-6.68, -2.18, 36.22], [-6.63, 0.5, 36.22], [-6.83, -4.74, 36.19], [-8.34, -0.08, 34.4], [-8.48, -2.71, 34.33], [-5.46, -3.71, 34.34], [-6.67, -2.13, 32.65], [-6.48, 0.48, 32.59], [-6.87, -4.81, 32.59]], "largest_force_eV_per_A": 0.033}, "run_times": ["structure search with the learned potential PET-MAD and D3 (143 atoms): 332 s on 16 vCPUs (AMD EPYC).", "r²SCAN+rVV10 potentials and edges of a bulk crystal in our DFT code (8 atoms): 7 s on 16 vCPUs (AMD EPYC).", "HSE06 band edges of a bulk crystal in our DFT code (8 atoms): 10 s on 16 vCPUs (AMD EPYC).", "r²SCAN+rVV10 relaxation of a slab in our DFT code, 5 runs (63 to 143 atoms): 89 to 748 s each on 16 vCPUs (Intel Xeon).", "r²SCAN+rVV10 single point of a slab in our DFT code, 5 runs (63 to 143 atoms): 76 to 920 s each on 16 vCPUs (Intel Xeon)."]}